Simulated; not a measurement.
{"series": "Ions by the loss of OAc from Fe(OAc)ₙ, in the gas", "what_changes": "the number of OAc ligands, n", "about": "These values are gathered from the members' own records, and the series may have further members that aren't given here. A pair of members is compared in the methods that have both. The methods disagree on it if two put it in opposite orders, each by more than any stated margin, and it's otherwise too close to tell if one is within that margin. Signs are counted likewise. A percentage is null where the mean size is within the margin. Agreement between methods doesn't show that they're right.", "quantities": [{"quantity": "the threshold at 0 K of dissociative attachment, with the electron on what is lost, in eV", "methods_and_checks": ["A threshold is the least energy that an electron has to bring for the parts at rest, with no barrier or resonance calculated, and a negative one means that the step gives out energy. Single points in PySCF, in a triple-zeta basis with diffuse functions (quadruple zeta for CCSD(T)), on ωB97X-D3(BJ) structures, with a shared spin–orbit shift and, unless the value is vertical, zero-point energy. A member may never have been made. Each ion has the lowest form that any start reached. Other isomers weren't searched for, and may lie lower. Thresholds of attachment aren't checked against measurements."], "members": [{"member": "e⁻ + Fe(OAc)2 → Fe(OAc) + OAc⁻", "note": "The quartet of Fe(OAc) lies too close to its sextet to be sure of its spin.", "ωB97M-V": 1.85, "PBE0-D3(BJ)": 1.66, "r²SCAN-D4": 1.64, "B2GP-PLYP-D3(BJ)": 1.7}, {"member": "e⁻ + Fe(OAc)3 → Fe(OAc)2 + OAc⁻", "ωB97M-V": -0.39, "PBE0-D3(BJ)": -0.25, "r²SCAN-D4": 0.3, "B2GP-PLYP-D3(BJ)": -0.4}], "agreement": {"margin": 0.05, "all methods": {"on_each_member's_sign": {"agree": 1, "disagree": 1}, "on_each_pair's_order": {"agree": 1, "disagree": 0}}, "PBE0-D3(BJ) against ωB97M-V": {"on_each_member's_sign": {"agree": 2, "disagree": 0}, "on_each_pair's_order": {"agree": 1, "disagree": 0}, "mean_difference": -0.025, "mean_absolute_difference_as_percent_of_the_mean_size": 14.7, "mean_absolute_difference_in_changes_between_members_as_percent_of_their_mean_size": 14.7}, "r²SCAN-D4 against ωB97M-V": {"on_each_member's_sign": {"agree": 1, "disagree": 1}, "on_each_pair's_order": {"agree": 1, "disagree": 0}, "mean_difference": 0.24, "mean_absolute_difference_as_percent_of_the_mean_size": 40.2, "mean_absolute_difference_in_changes_between_members_as_percent_of_their_mean_size": 40.2}, "B2GP-PLYP-D3(BJ) against ωB97M-V": {"on_each_member's_sign": {"agree": 2, "disagree": 0}, "on_each_pair's_order": {"agree": 1, "disagree": 0}, "mean_difference": -0.08, "mean_absolute_difference_as_percent_of_the_mean_size": 7.1, "mean_absolute_difference_in_changes_between_members_as_percent_of_their_mean_size": 6.3}}}]}